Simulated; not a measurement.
{"material": "amorphous Ge₁₂Sb₁₁Se₅₁.₆S₂₅.₄", "family": "chalcogenide glasses", "design": {"Ge": 12, "As": 0, "Sb": 11, "Si": 0, "Ga": 0, "chalcogens": {"Se": 67, "S": 33}}, "nominal_atomic_percent": {"Ge": 12, "Sb": 11, "Se": 51.59, "S": 25.41}, "method": "One small cell of this glass. Two learned potentials were used, both NEPs fitted to r²SCAN-D3. The second is the first, fitted further with 1,739 structures of Sb with S, Se or Te. The second quenched this cell from the melt, at the density of its own larger glasses. The first's quench, which is also among the runs, only gave the glass's own record its density. r²SCAN-D3 in the DFT code relaxed the atoms without spin, with the volume held, and HSE06 was run on the result. A gap lies between a cell's highest filled and lowest empty levels at Γ. The gap without tail states leaves about four orbitals per hundred atoms out of each band. The formation energy is from the elements' crystals, with no correction. The quench is many orders of magnitude faster than any real melt's, and the glass has no hydrogen or pores, so a deposited film may be denser or lighter. This composition may crystallise or unmix when it is really melted. The potentials' structures are approximate, which can leave the gaps a little too narrow, and the second's haven't been compared with measurements.", "check_against_measurements": "None of these values has been checked against measurements.", "atoms_in_the_cell": {"Ge": 9, "S": 20, "Sb": 8, "Se": 40}, "shows_crystalline_order": false, "formation_energy_ev_per_atom": -0.096, "r2scan_gap_ev": null, "r2scan_gap_without_tail_states_ev": 1.943, "hse06_gap_ev": null, "hse06_gap_without_tail_states_ev": 2.569, "relaxation": {"converged": true, "largest_force_left_ev_per_angstrom": 0.028}, "structure_from_the_learned_potential": {"cubic_cell_side_angstrom": 13.392, "positions_angstrom": {"Ge": [[3.525, 7.777, 10.446], [3.906, 0.975, 1.799], [7.856, 3.115, 11.453], [10.795, 10.464, 9.669], [9.932, 0.243, 11.106], [12.75, 7.402, 1.67], [4.115, 11.248, 4.705], [3.99, 8.893, 7.129], [1.097, 1.39, 7.711]], "S": [[5.475, 13.033, 8.198], [5.398, 3.785, 4.144], [11.013, 9.739, 3.653], [1.731, 7.126, 9.26], [3.274, 12.858, 0.293], [5.136, 13.271, 4.682], [3.035, 2.13, 6.933], [13.119, 5.06, 5.416], [0.952, 2.126, 11.893], [9.759, 6.521, 12.414], [4.36, 6.038, 11.564], [5.068, 8.679, 9.09], [9.412, 3.038, 3.304], [12.958, 10.438, 12.115], [11.157, 13.245, 12.933], [13.255, 2.946, 8.734], [1.249, 7.134, 2.878], [5.485, 10.116, 6.045], [13.081, 0.553, 6.188], [5.783, 0.145, 2.754]], "Sb": [[8.54, 7.562, 10.542], [4.287, 7.455, 0.203], [8.388, 4.266, 7.776], [11.029, 6.361, 5.052], [7.197, 5.486, 4.109], [0.827, 3.55, 0.53], [3.99, 1.386, 9.109], [11.781, 5.383, 11.64]], "Se": [[2.262, 1.396, 3.472], [6.377, 1.265, 11.818], [12.222, 8.697, 5.141], [7.781, 12.771, 11.602], [1.344, 3.616, 10.298], [9.938, 9.292, 7.772], [0.966, 5.061, 3.589], [13.036, 9.74, 10.009], [10.381, 7.158, 8.719], [1.895, 9.987, 7.339], [10.87, 6.207, 2.462], [3.026, 9.27, 12.2], [7.428, 0.653, 8.042], [4.416, 3.0, 0.643], [13.105, 12.644, 12.074], [5.573, 7.494, 3.605], [11.422, 2.048, 6.167], [3.85, 10.179, 2.576], [9.972, 2.553, 10.543], [6.873, 4.614, 9.879], [12.117, 9.72, 1.725], [0.387, 1.486, 2.075], [10.546, 1.307, 4.099], [6.981, 2.439, 6.556], [2.797, 5.598, 8.068], [8.115, 8.087, 1.212], [3.482, 6.786, 6.134], [1.968, 11.627, 5.649], [8.336, 2.149, 1.55], [7.35, 8.988, 3.229], [0.122, 6.955, 12.841], [2.159, 11.527, 1.655], [7.199, 6.244, 6.592], [4.123, 4.494, 2.472], [6.466, 8.876, 13.097], [8.14, 4.1, 0.248], [11.675, 3.806, 0.325], [10.839, 12.758, 9.092], [9.368, 9.902, 11.429], [1.949, 13.178, 9.22]]}}, "structure_relaxed_by_dft": {"cubic_cell_side_angstrom": 13.392, "positions_angstrom": {"Ge": [[3.792, 7.742, 10.486], [3.959, 0.839, 1.722], [7.827, 3.087, 11.69], [10.565, 10.4, 9.512], [9.672, 0.037, 11.089], [12.871, 7.534, 1.672], [4.129, 11.246, 4.813], [4.17, 8.718, 7.159], [0.806, 1.769, 7.606]], "S": [[4.924, 12.988, 7.95], [5.077, 3.746, 4.206], [11.361, 10.211, 3.506], [1.916, 7.279, 9.351], [3.38, 12.747, 0.147], [5.114, 13.277, 4.672], [2.726, 2.591, 6.815], [13.204, 5.759, 5.791], [1.505, 2.292, 11.82], [9.64, 6.331, 12.517], [4.412, 6.038, 11.786], [5.37, 8.308, 9.001], [9.618, 1.123, 2.518], [13.321, 10.603, 11.593], [11.025, 12.888, 12.796], [12.997, 3.221, 8.874], [1.347, 7.161, 2.943], [5.551, 9.994, 5.991], [12.937, 0.961, 5.933], [5.749, 13.271, 2.728]], "Sb": [[8.543, 7.656, 10.77], [4.45, 7.641, 0.301], [8.36, 3.993, 8.032], [11.187, 7.024, 5.107], [7.196, 5.06, 4.264], [0.972, 3.576, 0.512], [3.825, 1.616, 8.835], [11.82, 5.519, 11.707]], "Se": [[2.286, 1.216, 3.369], [6.258, 1.273, 11.619], [12.559, 9.25, 5.069], [7.584, 12.741, 11.992], [1.223, 3.838, 10.262], [9.493, 9.075, 7.841], [0.875, 5.254, 3.905], [12.915, 10.02, 9.502], [10.291, 7.088, 8.852], [2.126, 9.873, 7.573], [11.06, 6.337, 2.6], [3.434, 9.423, 12.09], [7.046, 0.231, 7.857], [4.634, 2.908, 0.683], [13.038, 12.765, 11.894], [5.85, 7.181, 3.615], [11.574, 2.682, 5.316], [3.947, 10.139, 2.674], [9.806, 2.356, 10.627], [6.94, 4.664, 10.135], [12.463, 9.881, 1.586], [0.529, 1.354, 1.81], [9.607, 1.609, 4.722], [6.634, 2.383, 6.912], [2.787, 5.665, 8.065], [8.398, 8.12, 1.37], [3.504, 6.725, 6.066], [2.05, 11.532, 5.859], [7.746, 2.051, 1.795], [7.593, 8.75, 3.469], [0.151, 7.124, 12.815], [2.316, 11.325, 1.486], [7.052, 5.815, 6.733], [3.981, 4.394, 2.418], [6.72, 8.942, 13.29], [8.253, 3.985, 0.493], [11.811, 3.708, 0.161], [10.318, 12.687, 8.943], [9.711, 9.877, 11.625], [1.676, 0.128, 9.054]]}}, "notes_on_the_results": {"why_null": "Values of r2scan_gap_ev and hse06_gap_ev that aren't known to be sound are left out."}, "run_times": ["the first learned potential's quench at 0.5 K/ps in LAMMPS, 4 melts to a run, 4 runs (399 to 401 atoms): 5,650 to 8,356 s each on 4 vCPUs (AMD EPYC).", "the second learned potential's quench at 0.5 K/ps in LAMMPS, 16 melts to a run: 6,845 s on 16 vCPUs (AMD EPYC).", "the second learned potential's quench of small cells in LAMMPS, 6 cells to a run: 101 s on 8 vCPUs (Intel Xeon).", "r²SCAN-D3 relaxation of the atoms in the DFT code, 6 cells to a run: 811 s on 16 vCPUs (Intel Xeon).", "HSE06 single point, 6 cells to a run: 135 s on 16 vCPUs (AMD EPYC).", "r²SCAN-D3 single point, 6 cells to a run: 98 s on 16 vCPUs (Intel Xeon)."]}